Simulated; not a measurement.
{"property": "nucleation of a metal on a surface: a small cluster, flat against heaped", "metal": "Pd", "atoms": 2, "substrate": "Rh(111)", "series": ["Pd clusters on Rh(111), by the number of atoms", "Clusters of 2 atoms on Rh(111), by the metal", "Clusters of 2 Pd atoms, by the substrate"], "slab": "The slab was cut from the bulk crystal, and its lowest 32 atoms are held. Its cell has 64 atoms.", "method": "Plane-wave PAW DFT, with a dipole correction, a 3×3 k-mesh and 0.15 eV of Gaussian smearing, from which the energies are extrapolated to none. PBEsol (cutoff 420 eV) chose the structures. r²SCAN+rVV10 (450 eV) and RPBE (420 eV) relaxed those again wherever they give a value, with no wider search. Each of these has its own lattice constant. In the DFT code each final energy had a search for lower electronic states with collinear spins, which doesn't try every magnetic order. There is no spin–orbit, zero-point or thermal term, and no vibrations were calculated. The free atom is in each method's lowest state, which needn't be the real atom's.", "search": "The learned potentials PET-MAD-S v1.6.0 and PET-OMat-S v1.0.0 (with D3) relaxed 200 random, grown and altered starts, and any that split or came within 4.3 Å of its periodic image was dropped. PBEsol at 420 eV on a 2×2 k-mesh shifted off Γ began to relax 6 of their low structures, and went on with 3, of which 1 had the full settings. A potential also chose some of the relaxations' steps, but every structure here ends on DFT's own forces (at most 0.06 eV/Å, or 0.08 in the other relaxed methods).", "definitions": "A cluster is heaped if an atom sits on top of others, or stands over 1.2 Å above one and clearly further from the slab, so an upright one counts. Any other is called flat, and can be tilted, puckered or even three-dimensional. Either may be a saddle. One under which a bond of the slab has parted counts apart, as reacted. Reactions, alloying and defects weren't searched for. But for their difference, the energies are of the lower of flat and heaped, and a positive binding is a gain.", "known_errors": "This method missed our own marks against measurements. In r²SCAN+rVV10, dimers' binding on metals had a median error of 47% (0.09 eV; always guessing the measured median gives 34%), too strong in 6 of 14, with the right sign in 10 of 11 changes over 0.1 eV. Lone atoms' binding, nearly all on metals, had a median error of 26% (0.53 eV; always guessing the measured median gives 15%), too strong in 21 of 26, with the right sign in 48 of 62 changes over 0.1 eV. Whether the flat cluster of six is the lower gave the observed wetting in 50 of 59 pairs, and wrongly said 'wets' in 9 and 'does not wet' in 0, while guessing that metals alone are wetted gets 50. No nitride, silica or passivated face was among these. A search of twice the effort from another seed, on 25 random pairs of this sort, ended over 0.1 eV lower for 8 of 129 structures and as much higher for 1 (by at most 1.2 eV, or 11% of that one's binding against free atoms). It found 6 forms that the first hadn't, and missed 3. With a denser mesh (and a metal one layer thicker) or a wider sheet, the binding per atom of 12 clusters of four against free atoms moved by at most 0.09 eV (2%). Heaped less flat moved by at most 0.11 eV (10% of its mean size), but for one case whose new search missed the lowest heap, by 2.0 eV.", "doubts": ["Bulk Pd is magnetic in r²SCAN+rVV10 and RPBE, which the real metal isn't.", "Some of these results are doubtful; see the notes after them."], "energies_eV": {"binding per atom, against lone adatoms": {"PBEsol": 0.15, "r²SCAN+rVV10": 0.15, "RPBE": 0.1}, "binding of the last atom, against a lone adatom": {"PBEsol": 0.3, "r²SCAN+rVV10": 0.29, "RPBE": 0.2}, "energy per atom over the bulk metal": {"PBEsol": 0.57, "r²SCAN+rVV10": 0.58, "RPBE": 0.31}, "binding per atom, against free atoms": {"PBEsol": 3.87, "r²SCAN+rVV10": 3.86, "RPBE": 2.79}}, "agreement_on_the_sign": {"binding per atom, against lone adatoms": "all 3 methods agree"}, "forms_not_found": {"heaped": "The potentials' search gave no heaped structure, so DFT tried none."}, "structures_in_PBEsol": {"surface_cell_ang": [[10.69, 0.0], [5.35, 9.26]], "flat": {"shape": "a line", "raised_atoms": 0, "distances_between_neighbours_ang": [2.68], "each_atom's_nearest_in_the_slab_ang": ["Rh 2.55, Rh 2.61, Rh 2.61", "Rh 2.55, Rh 2.61, Rh 2.61"], "heights_over_the_clean_slab's_highest_atom_but_H_ang": [2.07, 2.07], "largest_move_of_a_slab_atom_but_H_ang": 0.03, "bader_charge_e": -0.08, "atoms'_Hirshfeld_moments_muB": [0.0, 0.0], "moment_of_the_cell_muB": 0.0, "work_function_eV": 4.76, "binding_within_the_cluster_lifted_off_and_frozen_eV": 1.32, "binding_of_that_frozen_cluster_to_the_slab_eV": 6.43, "distance_to_its_periodic_image_ang": 8.0, "atoms_from_its_middle_ang": ["Pd 1.34 0.00 0.00", "Pd -1.34 0.00 0.00"], "nearest_slab_atoms_ang": ["Rh 1.34 1.50 -2.06", "Rh -1.34 1.50 -2.06", "Rh 0.00 -0.86 -2.06", "Rh 2.69 -0.85 -2.06", "Rh -2.69 -0.85 -2.06"]}}, "lone_adatom": {"binding_against_the_free_atom_eV": {"PBEsol": 3.72, "r²SCAN+rVV10": 3.71, "RPBE": 2.69}, "in_PBEsol": {"each_atom's_nearest_in_the_slab_ang": ["Rh 2.56, Rh 2.56, Rh 2.56"], "heights_over_the_clean_slab's_highest_atom_but_H_ang": [2.04], "largest_move_of_a_slab_atom_but_H_ang": 0.02, "bader_charge_e": -0.02, "atoms'_Hirshfeld_moments_muB": [0.0], "moment_of_the_cell_muB": 0.0, "work_function_eV": 4.91}}, "free_atom's_unpaired_electrons": {"PBEsol": 0.0, "r²SCAN+rVV10": 0.0, "RPBE": 0.0}, "bulk_metal_cohesive_energy_eV": {"PBEsol": 4.44, "r²SCAN+rVV10": 4.44, "RPBE": 3.09}, "clean_slab_in_PBEsol": {"work_function_eV": 5.29}, "notes_on_the_results": {"doubts": ["The clean slab is magnetic in r²SCAN+rVV10, which may be an artefact, and the energies there include whatever of that magnetism the metal quenches."]}, "run_times": ["search for a cluster's structures on the learned potential PET-MAD-S v1.6.0, 2 runs (65 to 66 atoms): 159 to 369 s each on 8 vCPUs (AMD EPYC).", "search for a cluster's structures on the learned potential PET-OMat-S v1.0.0, 2 runs (65 to 66 atoms): 48 to 126 s each on 8 vCPUs (AMD EPYC).", "PBEsol points of a first look at a cluster (first steps chosen on PET-MAD-S v1.6.0, corrected to them), in the DFT code, 5 runs (65 to 66 atoms): 17 to 32 s each on one H100.", "PBEsol points of a first look at a cluster (first steps chosen on PET-OMat-S v1.0.0, corrected to them), in the DFT code, 3 runs (66 atoms): 15 to 21 s each on one H100.", "PBEsol points that relax a cluster, with the search for lower states (first steps chosen on PET-MAD-S v1.6.0, corrected to them), in the DFT code, 3 runs (65 to 66 atoms): 28 to 34 s each on one H100.", "r²SCAN+rVV10 points that relax a cluster, with the search for lower states (first steps chosen on PET-MAD-S v1.6.0, corrected to them), in the DFT code, 2 runs (65 to 66 atoms): 33 to 39 s each on one H100.", "RPBE points that relax a cluster, with the search for lower states (first steps chosen on PET-MAD-S v1.6.0, corrected to them), in the DFT code, 2 runs (65 to 66 atoms): 31 to 34 s each on one H100.", "PBEsol single points of a cluster lifted off its slab, with the search for lower states, in the DFT code (2 atoms): 18 s on one H100.", "r²SCAN+rVV10 relaxation of a bulk metal in the DFT code, 2 runs (1 atoms): 9 s each on 8 vCPUs (AMD EPYC).", "r²SCAN+rVV10 relaxation of a clean slab (64 atoms): 2,355 s on 16 vCPUs (Intel Xeon).", "PBEsol relaxation of a bulk metal in the DFT code, 2 runs (1 atoms): 7 to 8 s each on 8 vCPUs (AMD EPYC).", "PBEsol relaxation of a clean slab, 2 runs (64 atoms): 54 to 600 s each on 16 vCPUs (AMD EPYC, Intel Xeon).", "test of whether clusters break a slab's bonds, on the learned potential PET-MAD-S v1.6.0 (68 atoms): 95 s on 4 vCPUs (AMD EPYC).", "test of whether clusters break a slab's bonds, on the learned potential PET-OMat-S v1.0.0 (68 atoms): 50 s on 4 vCPUs (AMD EPYC).", "RPBE relaxation of a bulk metal in the DFT code, 2 runs (1 atoms): 8 to 12 s each on 8 vCPUs (AMD EPYC).", "RPBE relaxation of a clean slab, 2 runs (64 atoms): 99 to 563 s each on 16 vCPUs (Intel Xeon).", "PBEsol single point of a clean slab, with the search for lower states, in the DFT code (64 atoms): 215 s on 16 vCPUs (AMD EPYC).", "PBEsol states of a free atom in the DFT code (1 atoms): 14 s on 8 vCPUs (AMD EPYC).", "r²SCAN+rVV10 single point of a clean slab, with the search for lower states, in the DFT code (64 atoms): 660 s on 16 vCPUs (Intel Xeon).", "r²SCAN+rVV10 states of a free atom in the DFT code (1 atoms): 108 s on 8 vCPUs (AMD EPYC).", "RPBE single point of a clean slab, with the search for lower states, in the DFT code (64 atoms): 934 s on 16 vCPUs (Intel Xeon).", "RPBE states of a free atom in the DFT code (1 atoms): 18 s on 8 vCPUs (AMD EPYC)."]}